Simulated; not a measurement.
{"formula": "Y4Pt9Al24", "space_group": "P-1", "property": "orbital make-up of the electronic states", "method": {"name": "r²SCAN, with Löwdin's projections of the states", "program": "our DFT code", "known_error": "In our tests on 61 crystals, our DFT code and VASP agreed within 0.05 eV on a centre and 1 point on a share nine times in ten, but another choice of orbitals often changes a share by 10 to 60% of itself, and typically moves a centre by 0.1 eV, or by 0.3 for an early metal's d and 0.7 for a metal's p."}, "notes": ["Our DFT code projects the states on free atoms' orbitals, made orthogonal by Löwdin's method, and our own script averages over energy, so counts and shares are approximate.", "A shell's centre is the mean energy of the middle 80% of its filled states, over all its element's atoms, and its marks are the means around their 10% and 90% points. Its count includes its share of the bonds, so a formally empty shell has one too.", "Energies are from the Fermi level, and states are counted down to −12 eV, or −17 for Y 4d and Al 3p. A shell may have gaps between its marks, so its centre is a mean and needn't be a level. Weight in a distant band can pull a mark far out, and the centre too.", "Densities of states are of both spins, and are converged to about 5%, except beside narrow peaks and in dips. Those at the Fermi level are averaged over about 0.1 eV, so beside a steep edge they take in its tail.", "The rest of the states lies in shells that aren't named, such as most elements' outer s, or in no orbital, as between the atoms. Most metals' empty p shells aren't projected on, so their neighbours' counts and shares take in part of that weight.", "The d shell of Y is wide enough to take in part of the neighbours' states, so its weight in the filled states and at the Fermi level can be too high.", "These states are calculated without spin–orbit coupling, which would split Pt 5d."], "structure": {"cell": {"a": 7.491, "b": 7.492, "c": 13.116, "alpha": 79.08, "beta": 84.55, "gamma": 60.12}, "sites": [["Y", "2i", 0.0014, 0.7322, 0.8079], ["Y", "2i", 0.332, 0.0623, 0.8079], ["Pt", "1a", 0, 0, 0], ["Pt", "2i", 0.0079, 0.1126, 0.6384], ["Pt", "2i", 0.3254, 0.4542, 0.6374], ["Pt", "2i", 0.3284, 0.3284, -0.0001], ["Pt", "2i", 0.3332, 0.2048, 0.3615], ["Al", "2i", -0.0006, 0.8141, 0.5588], ["Al", "2i", 0.0001, 0.6482, 0.0547], ["Al", "2i", 0.0068, 0.5558, 0.3303], ["Al", "2i", 0.1313, 0.8073, 0.1848], ["Al", "2i", 0.3334, 0.1469, 0.5588], ["Al", "2i", 0.3325, 0.5207, 0.4392], ["Al", "2i", 0.3331, 0.6819, 0.9548], ["Al", "2i", 0.3344, 0.8821, 0.3304], ["Al", "2i", 0.3336, 0.9817, 0.0547], ["Al", "2i", 0.336, 0.3986, 0.1834], ["Al", "2i", 0.3404, 0.7699, 0.6682], ["Al", "2i", 0.4591, 0.3971, 0.8162]], "relaxed_in": "r²SCAN", "starting_structure": "a guess, made by putting other elements into another crystal's structure, and relaxing or resizing it with learned potentials"}, "values": {"filled_shells": {"Y 4d": {"electrons_per_atom": 2.4, "centre_eV": -2.52, "lower_mark_eV": -6.6, "upper_mark_eV": -0.5}, "Pt 5d": {"electrons_per_atom": 9.0, "centre_eV": -4.6, "lower_mark_eV": -6.1, "upper_mark_eV": -2.8}, "Al 3p": {"electrons_per_atom": 2.2, "centre_eV": -3.81, "lower_mark_eV": -8.0, "upper_mark_eV": -0.8}}, "states_at_the_fermi_level_per_eV_per_atom": 0.19, "mean_states_per_eV_per_atom_in_ranges_from_the_fermi_level": {"−1.5 to 0 eV": 0.39, "−0.3 to 0 eV": 0.21, "0 to 0.3 eV": 0.15, "0 to 1.5 eV": 0.18}, "shares_at_the_fermi_level_percent": {"Al 3p": 50, "Y 4d": 23, "Pt 5d": 11, "the rest": 16}, "states_at_the_fermi_level_per_eV_per_atom_of_its_element": {"Y 4d": 0.41, "Pt 5d": 0.088, "Al 3p": 0.15}}, "ground_state": {"method": "r²SCAN", "program": "our DFT code", "energy_above_hull_meV_per_atom": 0, "magnetic_order": "none"}, "notes_on_the_results": {"notes": ["Within 1.5 eV of the Fermi level the density of states, per eV and atom and averaged over about 0.1 eV, is highest (0.55) at −0.90 eV. Within 1.5 eV of the Fermi level it is lowest (0.054) at +0.90 eV."]}, "run_times": {"this_property": ["Our DFT code, r²SCAN single point with density of states (37 atoms, 108 k-points, 500-point k-mesh for the density of states): 7.8 min on 16 vCPUs (Intel Xeon)."]}}